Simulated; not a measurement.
{"material": "Fm-3m Li₂Se(111) on Pnma Cd₂GeAs₄(100)", "family": "junctions of semiconductors and insulators", "design": {"substrate": "Cd2GeAs4", "film": "Li2Se", "fit": 1}, "method": "One abrupt interface between two stoichiometric slabs in vacuum, at 0 K, with the film strained to the substrate. Indices are on the axes of each space group's standard setting. Each crystal was relaxed beforehand in r²SCAN+rVV10 in VASP. The learned potential PET-MAD ranked its faces and endings, and with D3 chose the arrangement, and but for magnetic metals and some other magnets set the film's thinning and inner displacements and each slab's far face, which DFT holds as they are. r²SCAN+rVV10 in our DFT code (PAW, 480 eV, dipole correction) relaxed up to 6 Å on each side of the interface, and the same atoms of each slab alone, for up to three pairs of endings. The values are those of the pair with the highest work of separation less the cost of its two cuts, which is the potential's less what the bare slabs gain in DFT. Band edges are those of the unstrained bulk crystals in HSE06, plus any spin–orbit shift, lined up by the atoms' potentials in each slab's middle, and followed to the interface along any field there. The spin–orbit shifts of Cd₂GeAs₄ and Li₂Se are from r²SCAN in VASP.", "check_against_measurements": {"summary": "The valence offsets were compared with published measurements on 103 pairs, whatever face was measured, and the conduction offsets on 40, many of them derived from measured gaps. They were 0.91 and 0.93 eV off (root mean square). Half of the valence offsets were within 0.38 eV, but 19 missed by over 1 eV, and the worst by 3.9 eV. Sorted afterwards, those with a face that is said to be made neutral by a partly filled plane, or with a warning of a field, did no better than predicting no change, and those with a gap of over 6 eV were about 1.2 eV off. The work and the dipole are unchecked. About a fifth of the library was added after this comparison: most of its magnets, ordered alloys and semimetals, every crystal of over 24 atoms, and those with Pr, Nd or a noble gas.", "properties": {"valence offset": {"bar": "missed, with a mean error in a change of 0.92 eV, against a bar of 0.35 and 1.76 for predicting no change", "least_change_taken_as_resolved": "0.95 eV"}, "conduction offset": {"bar": "missed, with a mean error in a change of 0.70 eV, against a bar of 0.35 and 1.42 for predicting no change", "least_change_taken_as_resolved": "0.95 eV"}}}, "known_limit": "Our DFT code often warns that a k-mesh, which is shifted off Γ, lacks the crystal's symmetry. For 107 bulk crystals with that warning, the HSE06 gaps were within 0.1 eV of VASP's. Its effect on the slabs is untested.", "warnings": ["Only those faces of Cd₂GeAs₄ that have small cells were tried, so it may have one of lower energy.", "Nothing tests how far the two crystals would react in time, or whether this interface could be grown. Other faces, endings or oxygen contents can give very different values."], "caution": "Some of these results are doubtful; see the notes after them.", "substrate": {"formula": "Cd2GeAs4", "space_group": "Pnma", "lattice_lengths_A": [7.23, 7.416, 12.73], "face": "(100)", "cells_in_the_ending": 1, "outer_planes_before_relaxing": "Cd₂GeAs₂, As₂ at 0.5 Å, GeAs₂ at 1.2 Å, Cd₂As₂ at 1.5 Å", "on_the_relaxed_bare_face": "each element's outermost atom lies at a depth of 0.0 Å for As, 0.3 Å for Ge and 1.0 Å for Cd", "hse06_gap_eV": 0.73, "r2scan_rvv10_gap_without_spin_orbit_coupling_eV": 0.57, "spin_orbit_coupling_included": true, "bare_ionisation_energy_eV": 5.1, "bare_electron_affinity_eV": 4.37}, "film": {"formula": "Li2Se", "space_group": "Fm-3m", "lattice_lengths_A": [5.954, 5.954, 5.954], "face": "(111)", "cells_in_the_ending": 1, "outer_planes_before_relaxing": "Li, Se at 0.9 Å, Li at 1.7 Å", "on_the_relaxed_bare_face": "each element's outermost atom lies at a depth of 0.0 Å for Li and 0.6 Å for Se", "note": "The lattice lengths are the unstrained crystal's, and the bare levels the strained film's.", "hse06_gap_eV": 3.68, "r2scan_rvv10_gap_without_spin_orbit_coupling_eV": 3.4, "spin_orbit_coupling_included": true, "bare_ionisation_energy_eV": 4.98, "bare_electron_affinity_eV": 1.3}, "fit": "6 cells of Li₂Se(111) on 1 of Cd₂GeAs₄(100), with [1-21] along [010], in 94.4 Å² and 206 atoms; the film is strained by +1.7% and +0.8% in the plane and −0.4% along its normal", "values": {"valence_offset_eV": -0.92, "conduction_offset_eV": 2.03, "work_of_separation_J_per_m2": 0.38, "shortest_distance_across_A": 2.51, "interface_dipole_eV": -1.04, "alignment": "straddling (type I), with the lower conduction edge in Cd₂GeAs₄ and the higher valence edge in Cd₂GeAs₄"}, "standard_errors": {}, "definitions": {"valence_offset_eV": "The film's valence edge less the substrate's.", "conduction_offset_eV": "The film's conduction edge less the substrate's.", "work_of_separation_J_per_m2": "The energy to part the interface into two relaxed slabs, with the film still strained.", "shortest_distance_across_A": "The shortest distance between an atom of the substrate and one of the film.", "interface_dipole_eV": "How far joining raises the film's levels against the substrate's, from where a common vacuum level puts them."}, "search": ["the learned potential PET-MAD, with D3's dispersion, relaxed 32 placings, and has a work of separation of 0.47 J/m² for this one", "Cd₂GeAs₄ ends, before relaxing and in one cell of its face, in Cd₂GeAs₂, As₂ at 0.5 Å, GeAs₂ at 1.2 Å, Cd₂As₂ at 1.5 Å", "Li₂Se ends, before relaxing and in one cell of its face, in Li, Se at 0.9 Å, Li at 1.7 Å"], "other_endings": [], "bonding": "shortest distance across 2.51 Å (Li–As, the film's atom first); contacts within 1.17 times their covalent radii and 0.7 Å of both atoms' shortest: Li–As 3.2 per nm² at 2.51–2.86 Å, Li–Ge 1.1 per nm² at 2.74 Å, Se–Cd 1.1 per nm² at 2.80 Å", "structure": {"cell_A": [[7.416, 0.0, 0.0], [0.0, 12.73, 0.0], [0.0, 0.0, 57.6]], "symbols": "As As Cd Cd Ge As As As As Ge Cd Cd As As As As Cd Cd Ge As As As As Ge Cd Cd As As As As Cd Cd Ge As As As As Ge Cd Cd As As As As Cd Cd Ge As As As As Ge Cd Cd As As As As Cd Cd Ge As As As As Ge Cd Cd As As As As Cd Cd Ge As As As As Ge Cd Cd As As As As Cd Cd Ge As As As As Ge Cd Cd As As Li Se Li Li Se Li Li Se Li Li Se Li Li Se Li Li Se Li Li Se Li Li Se Li Li Se Li Li Se Li Li Se Li Li Se Li Li Se Li Li Se Li Li Se Li Li Se Li Li Se Li Li Se Li Li Se Li Li Se Li Li Se Li Li Se Li Li Se Li Li Se Li Li Se Li Li Se Li Li Se Li Li Se Li Li Se Li Li Se Li Li Se Li Li Se Li Li Se Li Li Se Li Li Se Li Li Se Li", "substrate_atoms": 98, "positions_from_the_learned_potential_A": [[1.86, 5.37, 6.89], [1.85, 12.38, 6.6], [0.33, 1.64, 7.5], [3.38, 1.64, 7.51], [5.56, 5.44, 6.77], [3.79, 8.62, 7.21], [7.34, 8.62, 7.21], [3.71, 4.21, 7.97], [7.41, 4.22, 7.97], [1.86, 7.5, 8.17], [0.1, 11.1, 8.24], [3.6, 11.1, 8.24], [5.57, 0.37, 8.38], [5.56, 7.47, 8.39], [1.85, 0.99, 10.46], [1.86, 6.88, 10.56], [0.18, 4.73, 10.55], [3.53, 4.73, 10.55], [5.56, 1.03, 10.68], [3.79, 10.51, 10.91], [7.33, 10.51, 10.91], [3.61, 2.23, 11.57], [0.1, 2.23, 11.57], [1.85, 11.68, 11.82], [7.23, 8.02, 11.92], [3.9, 8.02, 11.92], [5.56, 5.85, 11.92], [5.56, 11.75, 12.08], [1.85, 5.38, 14.04], [1.85, 12.22, 14.19], [0.19, 1.66, 14.2], [3.52, 1.66, 14.2], [5.56, 5.31, 14.29], [3.81, 8.59, 14.54], [7.32, 8.59, 14.54], [3.61, 4.14, 15.19], [0.1, 4.14, 15.19], [1.85, 7.42, 15.44], [7.23, 11.07, 15.53], [3.9, 11.07, 15.53], [5.56, 0.51, 15.54], [5.56, 7.35, 15.69], [1.85, 0.98, 17.65], [1.85, 6.88, 17.8], [0.19, 4.71, 17.81], [3.52, 4.71, 17.81], [5.56, 1.05, 17.9], [3.81, 10.5, 18.15], [7.32, 10.5, 18.15], [3.61, 2.23, 18.8], [0.1, 2.23, 18.8], [1.85, 11.68, 19.06], [7.23, 8.02, 19.15], [3.9, 8.02, 19.15], [5.56, 5.85, 19.15], [5.56, 11.75, 19.31], [1.85, 5.38, 21.27], [1.85, 12.22, 21.42], [0.19, 1.66, 21.43], [3.52, 1.66, 21.43], [5.56, 5.31, 21.52], [3.81, 8.59, 21.77], [7.32, 8.59, 21.77], [3.61, 4.14, 22.42], [0.1, 4.14, 22.42], [1.85, 7.42, 22.67], [7.23, 11.07, 22.76], [3.9, 11.07, 22.76], [5.56, 0.51, 22.77], [5.56, 7.35, 22.92], [1.85, 0.98, 24.88], [1.85, 6.88, 25.03], [0.19, 4.71, 25.04], [3.52, 4.71, 25.04], [5.56, 1.05, 25.13], [3.81, 10.5, 25.38], [7.32, 10.5, 25.38], [3.61, 2.23, 26.01], [0.09, 2.23, 26.02], [1.86, 11.7, 26.31], [7.22, 8.0, 26.36], [3.84, 8.03, 26.49], [5.53, 5.86, 26.39], [5.57, 11.73, 26.5], [1.87, 5.33, 28.51], [1.79, 12.3, 28.66], [7.4, 1.66, 28.65], [3.65, 1.65, 28.62], [5.55, 5.22, 28.76], [3.66, 8.59, 29.1], [7.33, 8.58, 28.93], [3.61, 4.12, 29.73], [0.11, 4.11, 29.68], [1.75, 7.33, 30.08], [6.81, 11.15, 29.26], [3.77, 11.11, 30.12], [5.46, 0.51, 30.12], [5.55, 7.36, 30.05], [7.12, 4.66, 51.0], [0.94, 6.78, 50.36], [2.18, 4.66, 49.47], [0.94, 6.78, 47.78], [2.18, 4.66, 46.92], [7.13, 4.66, 46.08], [2.18, 4.66, 44.36], [7.12, 4.66, 43.51], [0.95, 6.78, 42.66], [7.12, 4.66, 40.94], [0.94, 6.78, 40.09], [2.18, 4.66, 39.23], [0.94, 6.78, 37.51], [2.18, 4.65, 36.71], [7.13, 4.66, 35.85], [2.17, 4.64, 34.12], [7.09, 4.67, 33.34], [0.96, 6.74, 32.52], [7.12, 8.91, 51.0], [0.94, 11.02, 50.36], [2.18, 8.91, 49.47], [0.94, 11.02, 47.78], [2.18, 8.9, 46.92], [7.13, 8.9, 46.08], [2.18, 8.9, 44.36], [7.12, 8.9, 43.51], [0.95, 11.02, 42.66], [7.12, 8.9, 40.94], [0.94, 11.02, 40.09], [2.18, 8.9, 39.23], [0.94, 11.02, 37.51], [2.19, 8.92, 36.66], [7.13, 8.9, 35.79], [2.2, 8.85, 34.02], [7.15, 8.92, 33.25], [0.91, 11.05, 32.59], [3.41, 6.78, 51.0], [4.65, 8.9, 50.36], [5.89, 6.78, 49.47], [4.65, 8.9, 47.78], [5.88, 6.78, 46.92], [3.42, 6.78, 46.08], [5.89, 6.78, 44.36], [3.42, 6.78, 43.51], [4.65, 8.9, 42.66], [3.41, 6.78, 40.94], [4.65, 8.9, 40.09], [5.89, 6.78, 39.23], [4.65, 8.9, 37.51], [5.9, 6.79, 36.71], [3.43, 6.77, 35.84], [5.88, 6.74, 34.12], [3.43, 6.74, 33.33], [4.75, 8.67, 32.37], [7.12, 0.42, 51.0], [0.94, 2.54, 50.36], [2.18, 0.42, 49.47], [0.94, 2.54, 47.78], [2.18, 0.41, 46.92], [7.13, 0.41, 46.08], [2.18, 0.42, 44.36], [7.12, 0.42, 43.51], [0.95, 2.54, 42.66], [7.12, 0.42, 40.94], [0.94, 2.54, 40.09], [2.18, 0.41, 39.23], [0.94, 2.54, 37.51], [2.2, 0.39, 36.67], [7.14, 0.42, 35.84], [2.19, 0.49, 34.06], [7.19, 0.43, 33.35], [0.89, 2.64, 32.4], [3.41, 11.03, 51.0], [4.65, 0.42, 50.36], [5.89, 11.03, 49.47], [4.65, 0.42, 47.78], [5.88, 11.02, 46.92], [3.42, 11.02, 46.08], [5.89, 11.02, 44.36], [3.42, 11.02, 43.51], [4.65, 0.41, 42.66], [3.41, 11.02, 40.94], [4.65, 0.42, 40.09], [5.89, 11.02, 39.23], [4.65, 0.42, 37.51], [5.87, 11.02, 36.66], [3.42, 11.02, 35.78], [5.91, 11.02, 34.03], [3.44, 10.97, 32.96], [4.75, 0.55, 32.51], [3.41, 2.54, 51.0], [4.65, 4.66, 50.36], [5.89, 2.54, 49.47], [4.65, 4.66, 47.78], [5.88, 2.54, 46.92], [3.42, 2.54, 46.08], [5.89, 2.54, 44.36], [3.42, 2.54, 43.51], [4.65, 4.66, 42.66], [3.41, 2.54, 40.94], [4.65, 4.66, 40.09], [5.89, 2.54, 39.23], [4.65, 4.66, 37.51], [5.89, 2.53, 36.71], [3.42, 2.54, 35.82], [5.89, 2.59, 34.12], [3.39, 2.54, 33.29], [4.56, 4.64, 32.33]], "relaxed_positions_A": [[1.86, 5.37, 6.89], [1.85, 12.38, 6.6], [0.33, 1.64, 7.5], [3.38, 1.64, 7.51], [5.56, 5.44, 6.77], [3.79, 8.62, 7.21], [7.34, 8.62, 7.21], [3.71, 4.21, 7.97], [7.41, 4.22, 7.97], [1.86, 7.5, 8.17], [0.1, 11.1, 8.24], [3.6, 11.1, 8.24], [5.57, 0.37, 8.38], [5.56, 7.47, 8.39], [1.85, 0.99, 10.46], [1.86, 6.88, 10.56], [0.18, 4.73, 10.55], [3.53, 4.73, 10.55], [5.56, 1.03, 10.68], [3.79, 10.51, 10.91], [7.33, 10.51, 10.91], [3.61, 2.23, 11.57], [0.1, 2.23, 11.57], [1.85, 11.68, 11.82], [7.23, 8.02, 11.92], [3.9, 8.02, 11.92], [5.56, 5.85, 11.92], [5.56, 11.75, 12.08], [1.85, 5.38, 14.04], [1.85, 12.22, 14.19], [0.19, 1.66, 14.2], [3.52, 1.66, 14.2], [5.56, 5.31, 14.29], [3.81, 8.59, 14.54], [7.32, 8.59, 14.54], [3.61, 4.14, 15.19], [0.1, 4.14, 15.19], [1.85, 7.42, 15.44], [7.23, 11.07, 15.53], [3.9, 11.07, 15.53], [5.56, 0.51, 15.54], [5.56, 7.35, 15.69], [1.85, 0.98, 17.65], [1.85, 6.88, 17.8], [0.19, 4.71, 17.81], [3.52, 4.71, 17.81], [5.56, 1.05, 17.9], [3.81, 10.5, 18.15], [7.32, 10.5, 18.15], [3.61, 2.23, 18.8], [0.1, 2.23, 18.8], [1.85, 11.68, 19.06], [7.23, 8.02, 19.15], [3.9, 8.02, 19.15], [5.56, 5.85, 19.15], [5.56, 11.75, 19.31], [1.85, 5.38, 21.27], [1.85, 12.22, 21.42], [0.19, 1.66, 21.43], [3.52, 1.66, 21.43], [5.56, 5.31, 21.52], [3.81, 8.59, 21.77], [7.32, 8.59, 21.77], [3.61, 4.14, 22.42], [0.1, 4.14, 22.42], [1.85, 7.42, 22.67], [7.23, 11.07, 22.76], [3.9, 11.07, 22.76], [5.56, 0.51, 22.77], [5.56, 7.35, 22.92], [1.85, 0.98, 24.88], [1.85, 6.88, 25.03], [0.19, 4.71, 25.04], [3.52, 4.71, 25.04], [5.56, 1.05, 25.13], [3.81, 10.5, 25.38], [7.32, 10.5, 25.38], [3.6, 2.23, 26.02], [0.1, 2.23, 26.02], [1.86, 11.69, 26.32], [7.19, 8.0, 26.34], [3.89, 8.04, 26.43], [5.54, 5.85, 26.4], [5.57, 11.73, 26.5], [1.82, 5.3, 28.67], [1.78, 12.24, 28.67], [7.4, 1.6, 28.64], [3.62, 1.61, 28.61], [5.52, 5.25, 28.76], [3.72, 8.63, 29.07], [7.31, 8.61, 28.93], [3.6, 4.09, 29.74], [0.06, 4.07, 29.7], [1.79, 7.47, 30.07], [6.73, 11.16, 29.2], [3.76, 11.11, 30.2], [5.46, 0.53, 30.13], [5.57, 7.37, 30.08], [7.12, 4.66, 51.03], [0.95, 6.78, 50.39], [2.19, 4.66, 49.51], [0.94, 6.78, 47.81], [2.18, 4.65, 46.95], [7.13, 4.65, 46.11], [2.18, 4.65, 44.4], [7.13, 4.65, 43.54], [0.95, 6.78, 42.69], [7.13, 4.65, 40.97], [0.95, 6.78, 40.12], [2.19, 4.65, 39.26], [0.95, 6.78, 37.55], [2.18, 4.66, 36.71], [7.13, 4.66, 35.85], [2.17, 4.62, 34.13], [7.09, 4.66, 33.27], [0.93, 6.74, 32.56], [7.12, 8.9, 51.03], [0.95, 11.02, 50.39], [2.19, 8.9, 49.51], [0.94, 11.02, 47.81], [2.18, 8.9, 46.95], [7.13, 8.9, 46.11], [2.18, 8.9, 44.4], [7.13, 8.9, 43.54], [0.95, 11.02, 42.69], [7.13, 8.9, 40.97], [0.95, 11.02, 40.12], [2.19, 8.9, 39.26], [0.95, 11.02, 37.55], [2.19, 8.91, 36.67], [7.13, 8.9, 35.82], [2.19, 8.86, 34.06], [7.14, 8.91, 33.26], [0.89, 11.04, 32.54], [3.42, 6.78, 51.03], [4.66, 8.9, 50.39], [5.9, 6.78, 49.51], [4.65, 8.9, 47.81], [5.89, 6.78, 46.95], [3.42, 6.78, 46.11], [5.89, 6.78, 44.4], [3.42, 6.78, 43.54], [4.66, 8.9, 42.69], [3.42, 6.78, 40.97], [4.66, 8.9, 40.12], [5.89, 6.78, 39.26], [4.66, 8.9, 37.55], [5.89, 6.78, 36.7], [3.42, 6.77, 35.85], [5.87, 6.75, 34.13], [3.4, 6.74, 33.29], [4.74, 8.71, 32.41], [7.12, 0.41, 51.03], [0.95, 2.53, 50.39], [2.19, 0.41, 49.51], [0.94, 2.53, 47.81], [2.18, 0.41, 46.95], [7.13, 0.41, 46.11], [2.18, 0.41, 44.4], [7.13, 0.41, 43.54], [0.95, 2.53, 42.69], [7.13, 0.41, 40.97], [0.95, 2.53, 40.12], [2.19, 0.41, 39.26], [0.95, 2.53, 37.55], [2.21, 0.39, 36.69], [7.14, 0.41, 35.86], [2.18, 0.47, 34.1], [7.19, 0.42, 33.35], [0.92, 2.56, 32.44], [3.42, 11.02, 51.03], [4.66, 0.41, 50.39], [5.9, 11.02, 49.51], [4.65, 0.41, 47.81], [5.89, 11.02, 46.95], [3.42, 11.02, 46.11], [5.89, 11.02, 44.4], [3.42, 11.02, 43.54], [4.66, 0.41, 42.69], [3.42, 11.02, 40.97], [4.66, 0.41, 40.12], [5.89, 11.02, 39.26], [4.66, 0.41, 37.55], [5.87, 11.02, 36.68], [3.42, 11.02, 35.86], [5.92, 11.02, 34.08], [3.44, 10.98, 32.97], [4.74, 0.54, 32.54], [3.42, 2.54, 51.03], [4.66, 4.66, 50.39], [5.9, 2.54, 49.51], [4.65, 4.65, 47.81], [5.89, 2.53, 46.95], [3.42, 2.53, 46.11], [5.89, 2.53, 44.4], [3.42, 2.53, 43.54], [4.66, 4.65, 42.69], [3.42, 2.53, 40.97], [4.66, 4.65, 40.12], [5.89, 2.53, 39.26], [4.66, 4.65, 37.55], [5.9, 2.53, 36.72], [3.43, 2.54, 35.84], [5.89, 2.57, 34.14], [3.4, 2.53, 33.3], [4.57, 4.63, 32.37]], "largest_force_eV_per_A": 0.049}, "notes_on_the_results": {"warnings": ["Alone, the slab of Cd₂GeAs₄ has states deep in its gap, as a face that isn't fully reconstructed does. Its bare levels, the dipole and the work may therefore be far from a real surface's, and so may the line-up where the crystals hardly bond.", "The joined cell has next to no gap in r²SCAN, so the offsets depend on how the states there are filled.", "The comparison with measurements had no search of the whole zone, and took every spin–orbit shift from r²SCAN, so it doesn't test how the edges of Cd₂GeAs₄ are found here."]}, "run_times": ["structure search with the learned potential PET-MAD and D3 (206 atoms): 315 s on 16 vCPUs (AMD EPYC).", "r²SCAN+rVV10 potentials and edges of a bulk crystal in our DFT code, 2 runs (3 to 28 atoms): 9 to 20 s each on 16 vCPUs (AMD EPYC).", "HSE06 band edges of a bulk crystal in our DFT code (28 atoms): 53 s on 60 vCPUs (AMD EPYC).", "HSE06 band edges of a bulk crystal in our DFT code (3 atoms): 5 s on 16 vCPUs (AMD EPYC).", "r²SCAN+rVV10 relaxation of a slab in our DFT code, 3 runs (98 to 206 atoms): 31 to 568 s each on 16 vCPUs (AMD EPYC).", "r²SCAN+rVV10 single point of a slab in our DFT code, 3 runs (98 to 206 atoms): 88 to 347 s each on 16 vCPUs (AMD EPYC, Intel Xeon).", "HSE06 band edges of Cd₂GeAs₄, at listed points and over the zone, in our DFT code (28 atoms): 30 s on 16 vCPUs (AMD EPYC).", "HSE06 band edges of Li₂Se, at listed points and over the zone, in our DFT code (3 atoms): 9 s on 16 vCPUs (AMD EPYC)."]}